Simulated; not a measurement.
{"film": "amorphous In–Ga oxide (In:Ga = 2:1)", "defect": "one F in place of an O", "series": "F atoms in place of O in amorphous In–Ga oxide (In:Ga = 2:1), from site to site", "method": "Plane-wave PAW DFT in our DFT code, at the one k-point (¼, ¼, ¼) and at the film's own fixed lattice. r²SCAN found the structures, with the middle of a smooth cutoff at 330 eV in the searches and then at 540 eV. HSE06, DD-PBE0 and HISS are single points at those structures, at 510 eV. DD-PBE0 has 1/ε∞ = 0.259 of exact exchange, by the film's calculated ε∞, and HISS is a double range-separated hybrid. An even number of electrons was relaxed without spin, and then tested for a lower magnetic state in r²SCAN, but not in the hybrids. \"HSE06, relaxed\" is no single point, but has each structure converged again in HSE06. At each charge DFT relaxed starting structures about the site. Where a first round of those gave a form of the wanted sort, with an even number of electrons, a learned potential proposed more. The lowest form of that sort was taken, which needn't be the lowest in the cell. Where hops were searched, it then settled, step by step, into any lower minimum that it reaches with its charge kept, either over less than 0.2 eV or, if that minimum is no hop away, by a way no higher than its lowest hop. The film wasn't annealed about it. At +1 it's the ion F⁻ at the chosen O's site, or within 2.5 Å of it. At −1, r²SCAN searched for a form that traps two further electrons on metals, of which one lies within 4.2 Å of that site or of the ion. Where there is none, or the level (+1/−1) lies over the conduction edge, it's a shallow donor as far as this search shows, and any such trap is at most metastable. Its starts had the ion at or beside its site, so that form and level are for an ion that has had no time to diffuse away. Parting into a neutral vacancy and a distant ion is often lower, and is estimated apart, where both were calculated. That adds the vacancy's formation energy to that of the added ion that is its cell's lowest in r²SCAN, with no interaction or barrier. Charge 0 wasn't searched, since all three traps of one electron that we tested gave it to the band in a larger cell. A hop moves the defect by over 1.5 Å, or changes which anions are bonded to each other. It keeps its charge all the way, and in r²SCAN has a barrier back of at least 0.15 eV. Ways on which the charge leaves for a band weren't aimed at, and don't count. A move of under 2.5 Å counts only if the ion both loses a metal and gains one. Changing places with an O was hardly searched. A hop may only cross the void that it's in, and leaving that can take several times as much, so the lowest doesn't show how mobile it is. Its hops were aimed at places between the film's atoms. Most leave its own site vacant, though an O may move in. Those by way of a second vacancy, which may be far lower, weren't searched. A hop's barrier is r²SCAN's highest saddle over the start, with no zero-point energy or correction for images. Where it has several, those within 0.1 eV of that one were tested too, and some lower ones, as where its prefactor is large. Its rate adds the waiting time over any of them that lengthens the wait by a quarter or more in some method. An untested one may still be the slowest. A rate is along that one way, and counts no time in any minimum but the start. A hop's end may fall further. A single hop may be undone, so these aren't the activation energies of diffusion. Climbing-image nudged elastic bands (NEBs) ran towards the likeliest neighbouring minima. A saddle was sought at each hump, and any that converged was relaxed down both sides, until saddles, or NEBs with no hump, joined the two ends, or a few rounds had run. The lowest hops found are given, with each sort of end in turn. Rates are from harmonic transition-state theory with quantum modes and no thermal expansion, times Skodje and Truhlar's tunnelling factor for a parabolic barrier. A prefactor is one saddle's rate divided by exp(−barrier/kT), so it includes the zero-point energy, which the barrier leaves out. Every method's rate has r²SCAN's prefactor, in which any other mode within 15 cm⁻¹ of zero counts as 15. The modes are the whole cell's, at the lower cutoff. Structures and charges are r²SCAN's. A way that was still unjoined after a few rounds of NEBs was dropped, unless those put it under every joined hop, in which case more were run. In, Ga and Zn count as bonded to O, F or N within 2.65, 2.35 and 2.5 Å, and to Cl within 0.35 more. Two anions are bonded within 2.1 Å, or 2.3 with Cl. A metal's count of O leaves out an added O₂. Its bond to O is broken or made if it passes that length by 0.15 Å on both sides.", "film's_making": "The film is modelled by 8 cubic, periodic and stoichiometric cells of 180 atoms, with no surface and no hydrogen of their own. A learned potential cooled each from a melt, at 10 K/ps from 1,900 to 700 K, at no pressure. r²SCAN relaxed the cells to zero pressure, though a cube keeps a shear stress of about 1 GPa, and aged them: it put a vacancy (neutral, and +2) or a proton at each O, or a hydride beside each metal atom, relaxed, undid that and relaxed again, and kept any form that was over 0.04 eV lower with no O–O or metal–metal bond. A wider search can still find lower ones. A sputtered or ALD film isn't made so, and its structure may differ.", "known_errors": "At 14 sites of seven such defects in two compositions, r²SCAN's search was repeated with about twice the starts and paths. Two, of F and Cl in an O's place, found lower starts and hadn't ended. Of the others' 14 lowest barriers, eight stayed within 0.05 eV, and six fell, by 3 to 23%, so a lower hop is often missed. Converged again in cells four times as large, in r²SCAN at the lower cutoff, 13 barriers moved by 0.06 eV (root mean square; 4% of their mean), and one of them by about 20%. Another, which moves 26 atoms, didn't converge there. At the same structures, 94 r²SCAN barriers, none of them O₂'s, differed in VASP by 0.05 eV (root mean square; 4% of their mean), and the oxide ion's by 9%. Against the RPA at the same structures, 131 barriers of F, Cl, N₂ and the oxide ion differed by 8% in r²SCAN, 4% in HSE06, 5% in DD-PBE0 and 14% in HISS (root mean squares, over their mean of 1.3 eV). These defects' prefactors weren't tested, and nor was the harmonic approximation.", "lab_check": "We know of no measured barrier or rate that is surely this defect's, so these values are unchecked.", "cell": {"atoms": "In48 Ga24 O108", "side_Å": 13.28, "film's_density_g/cm³": 6.44}, "site": "cell 6, site 78 (In4), an O that was chosen at random, apart from its cell's others", "charges": [{"charge": "+1", "start": {"it_is": "a fluoride ion", "its_anions": [{"atom": "F", "its_metals_(and_how_many_O_each_has)": "In at 2.21 Å (5 O), In at 2.21 Å (5 O), In at 2.43 Å (4 O), In at 2.63 Å (5 O)", "Bader_charge_e": -0.81}]}, "search": "18 relaxations at neighbouring places, 11 NEBs and 13 saddles, some of which may be the same", "hops": [{"hop": "F moves to another place", "its_move_Å": 1.86, "its_metals": {"kept": "In2", "lost": "In2", "gained": "In"}, "from_its_site_at_the_start_and_the_end_Å": [0.1, 2.0], "an_O_ends_within_1_Å_of_where_it_was": true, "saddles_on_the_way": 1, "film's_change": {"furthest_move": "O by 2.50 Å", "move_over_0.5_Å": "5 O, 1 F and 1 In", "bonds_broken": "4 In–O and 2 Ga–O", "bonds_made": "5 In–O and 1 Ga–O"}, "saddle": {"its_unstable_mode_moves_most": "O", "its_anions": [{"atom": "F", "its_metals_(and_how_many_O_each_has)": "In at 2.19 Å (5 O), In at 2.34 Å (5 O), In at 2.51 Å (5 O)", "Bader_charge_e": -0.81}], "moving_O's_metals": "In at 2.06 Å (6 O), In at 2.13 Å (5 O), In at 2.24 Å (5 O)", "atoms_within_3.5_Å_of_the_moving_O_xyz": "O 0.00 0.00 0.00; In -1.60 1.21 0.48; In 1.96 0.79 0.27; In 0.60 -2.16 -0.08; F -1.71 -1.87 0.15; O 2.31 -1.00 -0.71; In -0.15 0.57 -2.61; O -0.47 2.23 -1.49; O 2.24 -0.09 2.20; O 2.34 1.68 -1.64; In -1.77 -1.60 2.33; O -0.08 -2.76 1.92; O -3.28 0.40 -0.68; O 1.77 2.82 0.89", "imaginary_wavenumber_cm⁻¹": 63}, "end": {"it_is": "a fluoride ion", "its_anions": [{"atom": "F", "its_metals_(and_how_many_O_each_has)": "In at 2.13 Å (5 O), In at 2.36 Å (6 O), In at 2.46 Å (5 O)", "Bader_charge_e": -0.8}]}, "end_over_the_start_eV": {"r²SCAN": 0.87, "HSE06": 0.89, "DD-PBE0": 0.89, "HISS": 0.93, "HSE06, relaxed": 0.86}, "barrier_eV": {"r²SCAN": 1.32, "HSE06": 1.42, "DD-PBE0": 1.44, "HISS": 1.63, "HSE06, relaxed": 1.36}, "barrier's_range_across_methods": {"eV": 0.31, "percent_of_their_mean": 21}, "zero-point_change_eV": -0.05, "rates": {"100 °C": {"prefactor_THz": 600.0, "log10_of_the_rate_per_second": {"r²SCAN": -3.1, "HSE06": -4.5, "DD-PBE0": -4.6, "HISS": -7.2, "HSE06, relaxed": -3.6}, "range_in_decades": 4.2}, "250 °C": {"prefactor_THz": 560.0, "log10_of_the_rate_per_second": {"r²SCAN": 2.0, "HSE06": 1.0, "DD-PBE0": 0.9, "HISS": -0.9, "HSE06, relaxed": 1.6}, "range_in_decades": 3.0}, "400 °C": {"prefactor_THz": 550.0, "log10_of_the_rate_per_second": {"r²SCAN": 4.9, "HSE06": 4.1, "DD-PBE0": 4.0, "HISS": 2.5, "HSE06, relaxed": 4.5}, "range_in_decades": 2.3}}}], "barriers_of_the_other_hops_that_were_found,_in_r²SCAN_at_the_lower_cutoff_eV": [1.97, 2.11]}], "note_on_the_runs": "A run of rough relaxations has up to four, with the time of all and the steps of the longest.", "run_times": ["rough r²SCAN relaxations of a search, in our DFT code, 5 runs (180 atoms): 1,468 to 2,729 s each on 4 vCPUs (Intel Xeon).", "rough r²SCAN bands, with their saddles and descents, in our DFT code, 11 runs (180 atoms): 344 to 6,030 s each on 4 vCPUs (AMD EPYC, AMD EPYC 9755, Intel Xeon).", "r²SCAN saddle search and single point, in our DFT code (180 atoms): 495 s on 8 vCPUs (Intel Xeon 6975P-C).", "single points in HSE06, DD-PBE0, HISS, with the search for lower states, in our DFT code, 2 runs (180 atoms): 41 to 46 s each on one H100.", "HSE06 saddle search and single point, in our DFT code (180 atoms): 69 s on one H100.", "r²SCAN relaxation and single point, in our DFT code (180 atoms): 355 s on 8 vCPUs (AMD EPYC 9755).", "HSE06 relaxation and single point, in our DFT code (180 atoms): 27 s on one H100.", "the whole cell's rough r²SCAN force constants, by finite differences, in our DFT code, 2 runs (180 atoms): 234 to 243 s each on one H100."]}